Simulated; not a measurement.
{"material": "F-43m AlAs(110) on Fm-3m CrN(100)", "family": "junctions of semiconductors and insulators", "design": {"substrate": "CrN", "film": "AlAs", "fit": 1}, "method": "One abrupt interface between two stoichiometric slabs in vacuum, at 0 K, with the film strained to the substrate. Indices are on the axes of each space group's standard setting. Each crystal was relaxed beforehand in r²SCAN+rVV10 in VASP. The learned potential PET-MAD ranked its faces and endings, and with D3 chose the arrangement, and but for magnetic metals and some other magnets set the film's thinning and inner displacements and each slab's far face, which DFT holds as they are. r²SCAN+rVV10 in our DFT code (PAW, 480 eV, dipole correction) relaxed up to 6 Å on each side of the interface, and the same atoms of each slab alone, for up to three pairs of endings. The values are those of the pair with the highest work of separation less the cost of its two cuts, which is the potential's less what the bare slabs gain in DFT. Band edges are those of the unstrained bulk crystals in HSE06, plus any spin–orbit shift from r²SCAN in VASP, lined up by the atoms' potentials in each slab's middle, and followed to the interface along any field there.", "check_against_measurements": {"summary": "The valence offsets were compared with published measurements on 103 pairs, whatever face was measured, and the conduction offsets on 40, many of them derived from measured gaps. They were 0.91 and 0.93 eV off (root mean square). Half of the valence offsets were within 0.38 eV, but 19 missed by over 1 eV, and the worst by 3.9 eV. Sorted afterwards, those with a face that is said to be made neutral by a partly filled plane, or with a warning of a field, did no better than predicting no change, and those with a gap of over 6 eV were about 1.2 eV off. The work and the dipole are unchecked. About a fifth of the library was added after this comparison: most of its magnets, ordered alloys and semimetals, every crystal of over 24 atoms, and those with Pr, Nd or a noble gas.", "properties": {"valence offset": {"bar": "missed, with a mean error in a change of 0.92 eV, against a bar of 0.35 and 1.76 for predicting no change", "least_change_taken_as_resolved": "0.95 eV"}, "conduction offset": {"bar": "missed, with a mean error in a change of 0.70 eV, against a bar of 0.35 and 1.42 for predicting no change", "least_change_taken_as_resolved": "0.95 eV"}}}, "known_limit": "Our DFT code often warns that a k-mesh, which is shifted off Γ, lacks the crystal's symmetry. For 107 bulk crystals with that warning, the HSE06 gaps were within 0.1 eV of VASP's. Its effect on the slabs is untested.", "warnings": ["Real CrN has another antiferromagnetic order than this one.", "HSE06 can miss a magnet's gap by over 1 eV. It makes those of iron(III)'s and chromium(III)'s oxides too wide, and those of manganese(II)'s compounds too narrow.", "Nothing tests how far the two crystals would react in time, or whether this interface could be grown. Other faces, endings or oxygen contents can give very different values."], "substrate": {"formula": "CrN", "space_group": "Fm-3m", "lattice_lengths_A": [4.15, 4.15, 4.15], "face": "(100)", "cells_in_the_ending": 1, "outer_planes_before_relaxing": "Cr₂N₂, Cr₂N₂ at 2.1 Å", "on_the_relaxed_bare_face": "each element's outermost atom lies at a depth of 0.0 Å for N and 0.1 Å for Cr", "space_group_note": "The group is that without the spins. The cell was relaxed in a magnetic order of lower symmetry.", "hse06_gap_eV": 1.62, "r2scan_rvv10_gap_without_spin_orbit_coupling_eV": 0.29, "spin_orbit_coupling_included": false, "bare_ionisation_energy_eV": 4.92, "bare_electron_affinity_eV": 3.3}, "film": {"formula": "AlAs", "space_group": "F-43m", "lattice_lengths_A": [5.667, 5.667, 5.667], "face": "(110)", "cells_in_the_ending": 1, "outer_planes_before_relaxing": "AlAs, AlAs at 2.0 Å", "on_the_relaxed_bare_face": "each element's outermost atom lies at a depth of 0.0 Å for As and 0.7 Å for Al", "note": "The lattice lengths are the unstrained crystal's, and the bare levels the strained film's.", "hse06_gap_eV": 1.98, "r2scan_rvv10_gap_without_spin_orbit_coupling_eV": 1.76, "spin_orbit_coupling_included": true, "bare_ionisation_energy_eV": 5.76, "bare_electron_affinity_eV": 3.78}, "fit": "3 cells of AlAs(110) on 4 of CrN(100), with [001] along [01-1], in 68.8 Å² and 230 atoms; the film is strained by +1.7% and −0.7% in the plane and −0.4% along its normal", "values": {"valence_offset_eV": 0.19, "conduction_offset_eV": 0.56, "work_of_separation_J_per_m2": 1.02, "shortest_distance_across_A": 1.94, "interface_dipole_eV": 1.03, "alignment": "staggered (type II), with the lower conduction edge in CrN and the higher valence edge in AlAs"}, "standard_errors": {}, "definitions": {"valence_offset_eV": "The film's valence edge less the substrate's.", "conduction_offset_eV": "The film's conduction edge less the substrate's.", "work_of_separation_J_per_m2": "The energy to part the interface into two relaxed slabs, with the film still strained.", "shortest_distance_across_A": "The shortest distance between an atom of the substrate and one of the film.", "interface_dipole_eV": "How far joining raises the film's levels against the substrate's, from where a common vacuum level puts them."}, "search": ["the learned potential PET-MAD, with D3's dispersion, relaxed 32 placings, and has a work of separation of 0.39 J/m² for this one", "CrN ends, before relaxing and in one cell of its face, in Cr₂N₂, Cr₂N₂ at 2.1 Å", "AlAs ends, before relaxing and in one cell of its face, in AlAs, AlAs at 2.0 Å", "the potential has no spin, and was given Al in place of Cr", "in the search, magnetic CrN kept its bulk's structure throughout"], "other_endings": [], "bonding": "shortest distance across 1.94 Å (Al–N, the film's atom first); contacts within 1.17 times their covalent radii and 0.7 Å of both atoms' shortest: Al–N 2.9 per nm² at 1.94 Å, As–Cr 4.4 per nm² at 2.49–2.56 Å, Al–Cr 1.5 per nm² at 2.96 Å", "magnetism": ["bulk CrN is antiferromagnetic, with 2.8 µB on Cr, which came lowest from 3 collinear starts in VASP's r²SCAN before it was relaxed, by 23 meV for each magnetic atom; longer and non-collinear orders weren't tried, and the real crystal's may differ", "in our DFT code's spheres, which differ from VASP's, its magnetic atoms nearest the interface have 2.3 to 2.4 µB on Cr, against 2.3 µB on Cr at the bare face; inside the slab they have 2.3 to 2.4 µB on Cr", "CrN's cells are counted as magnetic ones, and its slab's moments needn't cancel", "with spins started as in the bulk, the joined cell has 0.0 µB, and its parts 0.0"], "moments_of_the_structures_atoms_bohr_magnetons": [2.42, -0.0, -2.42, 0.0, 2.35, 0.04, -2.35, -0.04, 2.37, -0.0, -2.37, 0.0, 2.36, -0.0, -2.36, 0.0, 2.37, -0.0, -2.36, -0.0, 2.37, -0.0, -2.36, -0.0, 2.37, 0.0, -2.37, 0.0, 2.34, 0.0, -2.37, -0.0, 2.35, -0.02, -2.35, -0.01, 2.35, -0.04, -2.26, 0.01, 2.34, 0.02, -2.39, -0.0, 2.42, -0.0, -2.42, 0.0, 2.35, 0.04, -2.35, -0.04, 2.37, -0.0, -2.37, 0.0, 2.36, -0.0, -2.36, 0.0, 2.37, 0.0, -2.36, -0.0, 2.36, -0.0, -2.36, -0.0, 2.37, 0.0, -2.36, -0.0, 2.31, 0.0, -2.33, -0.01, 2.34, -0.0, -2.33, -0.01, 2.29, -0.04, -2.22, 0.03, 2.29, 0.01, -2.32, 0.0, 2.42, -0.0, -2.42, 0.0, 2.35, 0.04, -2.35, -0.04, 2.37, -0.0, -2.37, 0.0, 2.36, -0.0, -2.36, 0.0, 2.37, 0.0, -2.36, -0.0, 2.36, -0.0, -2.36, -0.0, 2.37, 0.0, -2.37, -0.0, 2.31, 0.0, -2.33, -0.0, 2.35, -0.0, -2.35, -0.01, 2.3, -0.04, -2.22, 0.01, 2.29, 0.01, -2.34, 0.0, 2.42, -0.0, -2.42, 0.0, 2.35, 0.04, -2.35, -0.04, 2.37, -0.0, -2.37, 0.0, 2.36, -0.0, -2.36, 0.0, 2.36, -0.0, -2.36, -0.0, 2.37, -0.0, -2.36, -0.0, 2.37, 0.0, -2.37, 0.0, 2.34, -0.0, -2.37, 0.0, 2.35, -0.02, -2.36, -0.01, 2.35, -0.04, -2.26, 0.01, 2.29, 0.02, -2.32, -0.0, -0.0, 0.0, 0.0, -0.0, -0.0, 0.0, 0.0, -0.0, -0.0, 0.0, 0.0, -0.0, -0.0, 0.0, 0.0, -0.01, -0.0, 0.02, -0.0, 0.0, 0.0, -0.0, -0.0, 0.0, 0.0, -0.0, -0.0, 0.0, 0.0, -0.0, -0.0, 0.0, 0.0, -0.0, 0.0, 0.02, -0.0, 0.0, 0.0, -0.0, -0.0, 0.0, 0.0, -0.0, -0.0, 0.0, 0.0, -0.0, -0.0, 0.0, 0.0, -0.01, -0.0, 0.02], "structure": {"cell_A": [[0.0, 5.765, 0.0], [-11.941, 0.0, 0.0], [0.0, 0.0, 53.76]], "symbols": "Cr N Cr N Cr N Cr N Cr N Cr N Cr N Cr N Cr N Cr N Cr N Cr N Cr N Cr N Cr N Cr N Cr N Cr N Cr N Cr N Cr N Cr N Cr N Cr N Cr N Cr N Cr N Cr N Cr N Cr N Cr N Cr N Cr N Cr N Cr N Cr N Cr N Cr N Cr N Cr N Cr N Cr N Cr N Cr N Cr N Cr N Cr N Cr N Cr N Cr N Cr N Cr N Cr N Cr N Cr N Cr N Cr N Cr N Cr N Cr N Cr N Cr N Cr N Cr N Cr N Cr N Cr N Cr N Cr N Cr N Cr N Cr N Cr N Cr N Cr N Cr N Cr N Cr N Cr N Cr N Cr N Cr N Cr N Cr N Cr N Cr N Cr N Cr N Al As Al As Al As Al As Al As Al As Al As Al As Al As Al As Al As Al As Al As Al As Al As Al As Al As Al As Al As Al As Al As Al As Al As Al As Al As Al As Al As", "substrate_atoms": 176, "positions_from_the_learned_potential_A": [[-5.97, 1.84, 6.86], [-7.46, 3.28, 6.86], [-5.97, 4.72, 6.86], [-7.46, 0.4, 6.86], [-7.46, 3.38, 8.94], [-5.97, 4.83, 8.94], [-7.46, 0.5, 8.94], [-5.97, 1.94, 8.94], [-5.97, 4.93, 11.01], [-7.46, 0.61, 11.01], [-5.97, 2.05, 11.01], [-7.46, 3.49, 11.01], [-7.46, 0.71, 13.08], [-5.97, 2.15, 13.08], [-7.46, 3.59, 13.08], [-5.97, 5.03, 13.08], [-5.97, 2.26, 15.15], [-7.46, 3.7, 15.15], [-5.97, 5.14, 15.15], [-7.46, 0.82, 15.15], [-7.46, 3.8, 17.23], [-5.97, 5.24, 17.23], [-7.46, 0.92, 17.23], [-5.97, 2.36, 17.23], [-5.97, 5.35, 19.3], [-7.46, 1.02, 19.3], [-5.97, 2.47, 19.3], [-7.46, 3.91, 19.3], [-7.46, 1.13, 21.37], [-5.97, 2.57, 21.37], [-7.46, 4.01, 21.37], [-5.97, 5.45, 21.37], [-5.97, 2.67, 23.44], [-7.46, 4.12, 23.44], [-5.97, 5.56, 23.44], [-7.46, 1.23, 23.44], [-7.46, 4.22, 25.51], [-5.97, 5.66, 25.51], [-7.46, 1.34, 25.51], [-5.97, 2.78, 25.51], [-8.96, -0.0, 27.59], [-7.46, 1.44, 27.59], [-8.96, 2.88, 27.59], [-7.46, 4.32, 27.59], [-2.99, 1.84, 6.86], [-4.48, 3.28, 6.86], [-2.99, 4.72, 6.86], [-4.48, 0.4, 6.86], [-4.48, 3.38, 8.94], [-2.99, 4.83, 8.94], [-4.48, 0.5, 8.94], [-2.99, 1.94, 8.94], [-2.99, 4.93, 11.01], [-4.48, 0.61, 11.01], [-2.99, 2.05, 11.01], [-4.48, 3.49, 11.01], [-4.48, 0.71, 13.08], [-2.99, 2.15, 13.08], [-4.48, 3.59, 13.08], [-2.99, 5.03, 13.08], [-2.99, 2.26, 15.15], [-4.48, 3.7, 15.15], [-2.99, 5.14, 15.15], [-4.48, 0.82, 15.15], [-4.48, 3.8, 17.23], [-2.99, 5.24, 17.23], [-4.48, 0.92, 17.23], [-2.99, 2.36, 17.23], [-2.99, 5.35, 19.3], [-4.48, 1.02, 19.3], [-2.99, 2.47, 19.3], [-4.48, 3.91, 19.3], [-4.48, 1.13, 21.37], [-2.99, 2.57, 21.37], [-4.48, 4.01, 21.37], [-2.99, 5.45, 21.37], [-2.99, 2.67, 23.44], [-4.48, 4.12, 23.44], [-2.99, 5.56, 23.44], [-4.48, 1.23, 23.44], [-4.48, 4.22, 25.51], [-2.99, 5.66, 25.51], [-4.48, 1.34, 25.51], [-2.99, 2.78, 25.51], [-5.97, -0.0, 27.59], [-4.48, 1.44, 27.59], [-5.97, 2.88, 27.59], [-4.48, 4.32, 27.59], [-0.0, 1.84, 6.86], [-1.49, 3.28, 6.86], [-0.0, 4.72, 6.86], [-1.49, 0.4, 6.86], [-1.49, 3.38, 8.94], [-0.0, 4.83, 8.94], [-1.49, 0.5, 8.94], [-0.0, 1.94, 8.94], [-0.0, 4.93, 11.01], [-1.49, 0.61, 11.01], [-0.0, 2.05, 11.01], [-1.49, 3.49, 11.01], [-1.49, 0.71, 13.08], [-0.0, 2.15, 13.08], [-1.49, 3.59, 13.08], [-0.0, 5.03, 13.08], [-0.0, 2.26, 15.15], [-1.49, 3.7, 15.15], [-0.0, 5.14, 15.15], [-1.49, 0.82, 15.15], [-1.49, 3.8, 17.23], [-0.0, 5.24, 17.23], [-1.49, 0.92, 17.23], [-0.0, 2.36, 17.23], [-0.0, 5.35, 19.3], [-1.49, 1.02, 19.3], [-0.0, 2.47, 19.3], [-1.49, 3.91, 19.3], [-1.49, 1.13, 21.37], [-0.0, 2.57, 21.37], [-1.49, 4.01, 21.37], [-0.0, 5.45, 21.37], [-0.0, 2.67, 23.44], [-1.49, 4.12, 23.44], [-0.0, 5.56, 23.44], [-1.49, 1.23, 23.44], [-1.49, 4.22, 25.51], [0.0, 5.66, 25.51], [-1.49, 1.34, 25.51], [-0.0, 2.78, 25.51], [-2.99, -0.0, 27.59], [-1.49, 1.44, 27.59], [-2.99, 2.88, 27.59], [-1.49, 4.32, 27.59], [-8.96, 1.84, 6.86], [-10.45, 3.28, 6.86], [-8.96, 4.72, 6.86], [-10.45, 0.4, 6.86], [-10.45, 3.38, 8.94], [-8.96, 4.83, 8.94], [-10.45, 0.5, 8.94], [-8.96, 1.94, 8.94], [-8.96, 4.93, 11.01], [-10.45, 0.61, 11.01], [-8.96, 2.05, 11.01], [-10.45, 3.49, 11.01], [-10.45, 0.71, 13.08], [-8.96, 2.15, 13.08], [-10.45, 3.59, 13.08], [-8.96, 5.03, 13.08], [-8.96, 2.26, 15.15], [-10.45, 3.7, 15.15], [-8.96, 5.14, 15.15], [-10.45, 0.82, 15.15], [-10.45, 3.8, 17.23], [-8.96, 5.24, 17.23], [-10.45, 0.92, 17.23], [-8.96, 2.36, 17.23], [-8.96, 5.35, 19.3], [-10.45, 1.02, 19.3], [-8.96, 2.47, 19.3], [-10.45, 3.91, 19.3], [-10.45, 1.13, 21.37], [-8.96, 2.57, 21.37], [-10.45, 4.01, 21.37], [-8.96, 5.45, 21.37], [-8.96, 2.67, 23.44], [-10.45, 4.12, 23.44], [-8.96, 5.56, 23.44], [-10.45, 1.23, 23.44], [-10.45, 4.22, 25.51], [-8.96, 5.66, 25.51], [-10.45, 1.34, 25.51], [-8.96, 2.78, 25.51], [0.0, 0.0, 27.59], [-10.45, 1.44, 27.59], [-11.94, 2.88, 27.59], [-10.45, 4.32, 27.59], [-10.96, 4.2, 46.22], [-1.01, 3.03, 46.9], [-1.0, 1.77, 44.79], [-10.95, 0.32, 44.69], [-10.95, 4.62, 42.69], [-1.0, 3.16, 42.73], [-1.0, 1.75, 40.72], [-10.95, 0.31, 40.72], [-10.95, 4.63, 38.72], [-1.0, 3.19, 38.72], [-1.0, 1.75, 36.73], [-10.95, 0.31, 36.73], [-10.95, 4.62, 34.77], [-1.0, 3.18, 34.72], [-0.99, 1.77, 32.69], [-10.94, 0.33, 32.78], [-10.94, 4.25, 31.23], [-0.97, 3.05, 30.6], [-3.0, 4.2, 46.22], [-4.99, 3.03, 46.9], [-4.98, 1.77, 44.79], [-2.99, 0.32, 44.69], [-2.99, 4.62, 42.69], [-4.98, 3.16, 42.73], [-4.98, 1.75, 40.72], [-2.99, 0.31, 40.72], [-2.99, 4.63, 38.72], [-4.98, 3.19, 38.72], [-4.98, 1.75, 36.73], [-2.99, 0.31, 36.73], [-2.99, 4.63, 34.76], [-4.98, 3.18, 34.72], [-5.0, 1.77, 32.69], [-2.99, 0.33, 32.76], [-2.99, 4.22, 31.24], [-5.01, 3.06, 30.6], [-6.98, 4.2, 46.22], [-8.97, 3.03, 46.9], [-8.96, 1.77, 44.79], [-6.97, 0.32, 44.69], [-6.97, 4.62, 42.69], [-8.96, 3.16, 42.73], [-8.96, 1.75, 40.72], [-6.97, 0.31, 40.72], [-6.97, 4.63, 38.72], [-8.96, 3.19, 38.72], [-8.96, 1.75, 36.73], [-6.97, 0.31, 36.73], [-6.97, 4.62, 34.77], [-8.96, 3.17, 34.71], [-8.96, 1.77, 32.66], [-6.98, 0.33, 32.78], [-6.99, 4.25, 31.24], [-8.96, 3.06, 30.58]], "relaxed_positions_A": [[-5.97, 1.84, 6.86], [-7.46, 3.28, 6.86], [-5.97, 4.72, 6.86], [-7.46, 0.4, 6.86], [-7.46, 3.38, 8.94], [-5.97, 4.83, 8.94], [-7.46, 0.5, 8.94], [-5.97, 1.94, 8.94], [-5.97, 4.93, 11.01], [-7.46, 0.61, 11.01], [-5.97, 2.05, 11.01], [-7.46, 3.49, 11.01], [-7.46, 0.71, 13.08], [-5.97, 2.15, 13.08], [-7.46, 3.59, 13.08], [-5.97, 5.03, 13.08], [-5.97, 2.26, 15.15], [-7.46, 3.7, 15.15], [-5.97, 5.14, 15.15], [-7.46, 0.82, 15.15], [-7.46, 3.8, 17.23], [-5.97, 5.24, 17.23], [-7.46, 0.92, 17.23], [-5.97, 2.36, 17.23], [-5.97, 5.35, 19.3], [-7.46, 1.02, 19.3], [-5.97, 2.47, 19.3], [-7.46, 3.91, 19.3], [-7.46, 1.13, 21.37], [-5.97, 2.57, 21.37], [-7.46, 4.01, 21.37], [-5.97, 5.45, 21.37], [-5.98, 2.67, 23.45], [-7.47, 4.11, 23.49], [-5.97, 5.56, 23.42], [-7.47, 1.23, 23.42], [-7.46, 4.23, 25.54], [-5.98, 5.64, 25.53], [-7.47, 1.38, 25.53], [-5.98, 2.79, 25.5], [-8.96, 0.09, 27.59], [-7.43, 1.45, 27.51], [-8.96, 2.79, 27.69], [-7.4, 4.39, 27.93], [-2.99, 1.84, 6.86], [-4.48, 3.28, 6.86], [-2.99, 4.72, 6.86], [-4.48, 0.4, 6.86], [-4.48, 3.38, 8.94], [-2.99, 4.83, 8.94], [-4.48, 0.5, 8.94], [-2.99, 1.94, 8.94], [-2.99, 4.93, 11.01], [-4.48, 0.61, 11.01], [-2.99, 2.05, 11.01], [-4.48, 3.49, 11.01], [-4.48, 0.71, 13.08], [-2.99, 2.15, 13.08], [-4.48, 3.59, 13.08], [-2.99, 5.03, 13.08], [-2.99, 2.26, 15.15], [-4.48, 3.7, 15.15], [-2.99, 5.14, 15.15], [-4.48, 0.82, 15.15], [-4.48, 3.8, 17.23], [-2.99, 5.24, 17.23], [-4.48, 0.92, 17.23], [-2.99, 2.36, 17.23], [-2.99, 5.35, 19.3], [-4.48, 1.02, 19.3], [-2.99, 2.47, 19.3], [-4.48, 3.91, 19.3], [-4.48, 1.13, 21.37], [-2.99, 2.57, 21.37], [-4.48, 4.01, 21.37], [-2.99, 5.45, 21.37], [-2.99, 2.68, 23.42], [-4.48, 4.12, 23.41], [-2.99, 5.56, 23.41], [-4.48, 1.23, 23.39], [-4.48, 4.23, 25.48], [-2.99, 5.65, 25.49], [-4.48, 1.36, 25.45], [-2.99, 2.77, 25.48], [-5.93, 0.05, 27.5], [-4.44, 1.42, 27.41], [-5.86, 2.81, 27.61], [-4.46, 4.34, 27.5], [0.0, 1.84, 6.86], [-1.49, 3.28, 6.86], [0.0, 4.72, 6.86], [-1.49, 0.4, 6.86], [-1.49, 3.38, 8.94], [0.0, 4.83, 8.94], [-1.49, 0.5, 8.94], [0.0, 1.94, 8.94], [0.0, 4.93, 11.01], [-1.49, 0.61, 11.01], [0.0, 2.05, 11.01], [-1.49, 3.49, 11.01], [-1.49, 0.71, 13.08], [0.0, 2.15, 13.08], [-1.49, 3.59, 13.08], [0.0, 5.03, 13.08], [0.0, 2.26, 15.15], [-1.49, 3.7, 15.15], [0.0, 5.14, 15.15], [-1.49, 0.82, 15.15], [-1.49, 3.8, 17.23], [0.0, 5.24, 17.23], [-1.49, 0.92, 17.23], [0.0, 2.36, 17.23], [0.0, 5.35, 19.3], [-1.49, 1.02, 19.3], [0.0, 2.47, 19.3], [-1.49, 3.91, 19.3], [-1.49, 1.13, 21.37], [0.0, 2.57, 21.37], [-1.49, 4.01, 21.37], [0.0, 5.45, 21.37], [0.0, 2.67, 23.45], [-1.49, 4.12, 23.41], [0.0, 5.56, 23.42], [-1.49, 1.23, 23.39], [-1.49, 4.23, 25.48], [0.01, 5.64, 25.53], [-1.49, 1.36, 25.45], [0.01, 2.79, 25.5], [-2.99, -0.0, 27.46], [-1.53, 1.42, 27.42], [-2.99, 2.85, 27.49], [-1.51, 4.34, 27.5], [-8.96, 1.84, 6.86], [-10.45, 3.28, 6.86], [-8.96, 4.72, 6.86], [-10.45, 0.4, 6.86], [-10.45, 3.38, 8.94], [-8.96, 4.83, 8.94], [-10.45, 0.5, 8.94], [-8.96, 1.94, 8.94], [-8.96, 4.93, 11.01], [-10.45, 0.61, 11.01], [-8.96, 2.05, 11.01], [-10.45, 3.49, 11.01], [-10.45, 0.71, 13.08], [-8.96, 2.15, 13.08], [-10.45, 3.59, 13.08], [-8.96, 5.03, 13.08], [-8.96, 2.26, 15.15], [-10.45, 3.7, 15.15], [-8.96, 5.14, 15.15], [-10.45, 0.82, 15.15], [-10.45, 3.8, 17.23], [-8.96, 5.24, 17.23], [-10.45, 0.92, 17.23], [-8.96, 2.36, 17.23], [-8.96, 5.35, 19.3], [-10.45, 1.02, 19.3], [-8.96, 2.47, 19.3], [-10.45, 3.91, 19.3], [-10.45, 1.13, 21.37], [-8.96, 2.57, 21.37], [-10.45, 4.01, 21.37], [-8.96, 5.45, 21.37], [-8.96, 2.67, 23.46], [-10.44, 4.11, 23.49], [-8.96, 5.57, 23.44], [-10.44, 1.23, 23.42], [-10.45, 4.23, 25.54], [-8.96, 5.63, 25.61], [-10.44, 1.38, 25.53], [-8.96, 2.8, 25.55], [-0.05, 0.05, 27.5], [-10.48, 1.45, 27.51], [-12.05, 2.81, 27.61], [-10.51, 4.39, 27.93], [-10.95, 3.74, 45.38], [-1.0, 2.57, 46.06], [-0.99, 1.3, 43.96], [-10.94, -0.15, 43.85], [-10.94, 4.15, 41.85], [-0.99, 2.7, 41.89], [-0.99, 1.28, 39.88], [-10.94, -0.16, 39.88], [-10.94, 4.16, 37.89], [-0.99, 2.72, 37.89], [-0.99, 1.28, 35.89], [-10.94, -0.16, 35.89], [-10.96, 4.17, 33.87], [-0.99, 2.73, 33.92], [-0.9, 1.29, 31.93], [-10.91, -0.18, 31.85], [-10.77, 4.12, 29.83], [-0.89, 2.81, 30.05], [-2.99, 3.74, 45.38], [-4.98, 2.57, 46.06], [-4.97, 1.3, 43.96], [-2.98, -0.15, 43.85], [-2.98, 4.15, 41.85], [-4.97, 2.7, 41.89], [-4.97, 1.28, 39.88], [-2.98, -0.16, 39.88], [-2.98, 4.16, 37.89], [-4.97, 2.72, 37.89], [-4.97, 1.28, 35.89], [-2.98, -0.16, 35.89], [-2.98, 4.18, 33.88], [-4.97, 2.73, 33.92], [-5.06, 1.29, 31.93], [-2.98, -0.04, 31.91], [-2.98, 4.01, 30.22], [-5.07, 2.82, 30.05], [-6.97, 3.74, 45.38], [-8.96, 2.57, 46.06], [-8.95, 1.3, 43.96], [-6.96, -0.15, 43.85], [-6.96, 4.15, 41.85], [-8.95, 2.7, 41.89], [-8.95, 1.28, 39.88], [-6.96, -0.16, 39.88], [-6.96, 4.16, 37.89], [-8.95, 2.72, 37.89], [-8.95, 1.28, 35.89], [-6.96, -0.16, 35.89], [-6.95, 4.17, 33.87], [-8.95, 2.76, 33.96], [-8.95, 1.22, 32.08], [-6.99, -0.18, 31.85], [-7.14, 4.12, 29.83], [-8.95, 2.62, 30.17]], "largest_force_eV_per_A": 0.053}, "run_times": ["structure search with the learned potential PET-MAD and D3 (230 atoms): 339 s on 16 vCPUs (AMD EPYC).", "r²SCAN+rVV10 potentials and edges of a bulk crystal in our DFT code, 2 runs (2 to 4 atoms): 4 to 5 s each on 16 vCPUs (AMD EPYC).", "HSE06 band edges of a bulk crystal in our DFT code, 2 runs (2 to 4 atoms): 6 to 26 s each on 16 vCPUs (AMD EPYC, Intel Xeon).", "r²SCAN+rVV10 relaxation of a slab in our DFT code, 2 runs (230 atoms): 2,239 to 3,645 s each on 60 vCPUs (Intel Xeon).", "r²SCAN+rVV10 single point of a slab in our DFT code (230 atoms): 530 s on 60 vCPUs (Intel Xeon).", "r²SCAN+rVV10 relaxation of a slab in our DFT code, 2 runs (54 to 176 atoms): 72 to 876 s each on 16 vCPUs (AMD EPYC, Intel Xeon).", "r²SCAN+rVV10 single point of a slab in our DFT code, 2 runs (54 to 176 atoms): 46 to 182 s each on 16 vCPUs (Intel Xeon)."]}